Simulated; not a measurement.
{"formula": "Ac4O4Se3", "space_group": "Amm2", "property": "band gap", "method": {"name": "HSE06, without phonons or spin–orbit coupling, but for the values that name the coupling", "program": "dft", "known_error": "In our tests on 150 semiconductors to which it gave 1 to 4 eV, HSE06 missed the measured gap by 0.3 eV on average, and was up to about 1 eV too narrow in ionic ones."}, "notes": ["HSE06's band edges were sought on its k-mesh, at points where the ground state's bands lie at or near their edges, and where its own levels pointed to a narrower gap. So a place that symmetry doesn't fix is usually taken from those bands, and is only rough.", "The change that spin–orbit coupling makes to the gap is from HSE06 made self-consistent with it.", "Coordinates of k are in the reciprocal axes of the conventional cell."], "values": {"band_gap_eV": 2.29, "gap_type": "indirect", "valence_top_at": "near k = (0.5, 0.33, 1)", "conduction_bottom_at": "zone-boundary point k = (0.5, 0, 0)", "least_direct_gap_eV": 2.33, "least_direct_gap_at": "zone-boundary point k = (0.5, 0, 0)", "band_gap_with_spin_orbit_eV": 2.26, "least_direct_gap_with_spin_orbit_eV": 2.3}, "structure": {"cell": {"a": 8.783, "b": 4.253, "c": 13.781}, "sites": [["Ac", "2a", 0, 0, 0], ["Ac", "2b", 0.5, 0, 0.0173], ["Ac", "4c", 0.2367, 0, 0.6874], ["O", "2a", 0, 0, 0.5881], ["O", "2b", 0.5, 0, 0.6147], ["O", "4c", 0.2435, 0, 0.0911], ["Se", "2a", 0, 0, 0.312], ["Se", "4c", 0.3576, 0, 0.3576]], "relaxed_in": "r²SCAN", "starting_structure": "a guess, made by putting other elements into another crystal's structure, and relaxing or resizing it with learned potentials"}, "ground_state": {"method": "r²SCAN", "program": "dft", "energy_above_hull_meV_per_atom": 0, "band_gap_eV": 1.87, "band_gap_with_spin_orbit_eV": 1.86, "magnetic_order": "none"}, "run_times": {"this_property": ["HSE06 single point with band energies (11 atoms, 48 k-points, bands at 3 k-points): 36 s on 32 vCPUs (Intel Xeon).", "HSE06 single point with band energies (11 atoms, 20 k-points, bands at 3 k-points): 52 s on 16 vCPUs (Intel Xeon).", "HSE06+SOC single point with band energies (11 atoms, 20 k-points, bands at 3 k-points): 25 min on 32 vCPUs (Intel Xeon).", "Together these used 14 vCPU-hours."]}}